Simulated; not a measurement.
{"material": "F-43m AlSb(100) on P4/nmm NdOBr(001)", "family": "junctions of semiconductors and insulators", "design": {"substrate": "NdOBr", "film": "AlSb", "fit": 1}, "method": "One abrupt interface between two stoichiometric slabs in vacuum, at 0 K, with the film strained to the substrate. Indices are on the axes of each space group's standard setting. Each crystal was relaxed beforehand in r²SCAN+rVV10 in VASP. The learned potential PET-MAD ranked its faces and endings, and with D3 chose the arrangement, and but for magnetic metals and some other magnets set the film's thinning and inner displacements and each slab's far face, which DFT holds as they are. r²SCAN+rVV10 in our DFT code (PAW, 480 eV, dipole correction) relaxed up to 6 Å on each side of the interface, and the same atoms of each slab alone, for up to three pairs of endings. The values are those of the pair with the highest work of separation less the cost of its two cuts, which is the potential's less what the bare slabs gain in DFT. Band edges are those of the unstrained bulk crystals in HSE06, plus any spin–orbit shift from r²SCAN in VASP, lined up by the atoms' potentials in each slab's middle, and followed to the interface along any field there.", "check_against_measurements": {"summary": "The valence offsets were compared with published measurements on 103 pairs, whatever face was measured, and the conduction offsets on 40, many of them derived from measured gaps. They were 0.91 and 0.93 eV off (root mean square). Half of the valence offsets were within 0.38 eV, but 19 missed by over 1 eV, and the worst by 3.9 eV. Sorted afterwards, those with a face that is said to be made neutral by a partly filled plane, or with a warning of a field, did no better than predicting no change, and those with a gap of over 6 eV were about 1.2 eV off. The work and the dipole are unchecked. About a fifth of the library was added after this comparison: most of its magnets, ordered alloys and semimetals, every crystal of over 24 atoms, and those with Pr, Nd or a noble gas.", "properties": {"valence offset": {"bar": "missed, with a mean error in a change of 0.92 eV, against a bar of 0.35 and 1.76 for predicting no change", "least_change_taken_as_resolved": "0.95 eV"}, "conduction offset": {"bar": "missed, with a mean error in a change of 0.70 eV, against a bar of 0.35 and 1.42 for predicting no change", "least_change_taken_as_resolved": "0.95 eV"}}}, "known_limit": "Our DFT code often warns that a k-mesh, which is shifted off Γ, lacks the crystal's symmetry. For 107 bulk crystals with that warning, the HSE06 gaps were within 0.1 eV of VASP's. Its effect on the slabs is untested.", "warnings": ["The 4f electrons of Nd are held in the core, as for a trivalent atom, by pslibrary's PAW files with an added f projector that was set by agreement with VASP.", "In real NdOBr, 4f levels can lie inside this gap, which may then be narrower by half an eV or more, and neither code has them.", "Nothing tests how far the two crystals would react in time, or whether this interface could be grown. Other faces, endings or oxygen contents can give very different values."], "caution": "Some of these results are doubtful; see the notes after them.", "substrate": {"formula": "NdOBr", "space_group": "P4/nmm", "lattice_lengths_A": [4.047, 4.047, 7.501], "face": "(001)", "cells_in_the_ending": 1, "outer_planes_before_relaxing": "Br, Nd at 1.5 Å, O₂ at 2.7 Å", "on_the_relaxed_bare_face": "each element's outermost atom lies at a depth of 0.0 Å for Br, 1.6 Å for Nd and 2.8 Å for O", "hse06_gap_eV": 5.5, "r2scan_rvv10_gap_without_spin_orbit_coupling_eV": 4.92, "spin_orbit_coupling_included": true, "bare_ionisation_energy_eV": 7.71, "bare_electron_affinity_eV": 2.22}, "film": {"formula": "AlSb", "space_group": "F-43m", "lattice_lengths_A": [6.165, 6.165, 6.165], "face": "(100)", "cells_in_the_ending": 2, "outer_planes_before_relaxing": "Al, Sb₂ at 1.5 Å", "on_the_relaxed_bare_face": "each element's outermost atom lies at a depth of 0.0 Å for Sb and 0.3 Å for Al", "note": "The lattice lengths are the unstrained crystal's, and the bare levels the strained film's.", "hse06_gap_eV": 1.55, "r2scan_rvv10_gap_without_spin_orbit_coupling_eV": 1.45, "spin_orbit_coupling_included": true, "bare_ionisation_energy_eV": 5.25, "bare_electron_affinity_eV": 3.69}, "fit": "4 cells of AlSb(100) on 5 of NdOBr(001), with [01-1] along [120], in 81.9 Å² and 154 atoms; the film is strained by +3.8% and +3.8% in the plane and −4.0% along its normal", "values": {"valence_offset_eV": 2.8, "conduction_offset_eV": -1.14, "work_of_separation_J_per_m2": 0.17, "shortest_distance_across_A": 3.4, "interface_dipole_eV": 0.34, "alignment": "straddling (type I), with the lower conduction edge in AlSb and the higher valence edge in AlSb"}, "standard_errors": {}, "definitions": {"valence_offset_eV": "The film's valence edge less the substrate's.", "conduction_offset_eV": "The film's conduction edge less the substrate's.", "work_of_separation_J_per_m2": "The energy to part the interface into two relaxed slabs, with the film still strained.", "shortest_distance_across_A": "The shortest distance between an atom of the substrate and one of the film.", "interface_dipole_eV": "How far joining raises the film's levels against the substrate's, from where a common vacuum level puts them."}, "search": ["the learned potential PET-MAD, with D3's dispersion, relaxed 32 placings of 2 pairs of endings, and has a work of separation of 0.16 J/m² for this one", "NdOBr ends, before relaxing and in one cell of its face, in Br, Nd at 1.5 Å, O₂ at 2.7 Å", "AlSb(100) is made neutral by a partly filled outer plane, and ends, before relaxing and in 2 cells of its face, in Al, Sb₂ at 1.5 Å", "the potential has no spin, and was given La in place of Nd"], "other_endings": ["in the same DFT with AlSb ending in Sb, Al₂ at 1.5 Å, which ranks 0.34 J/m² behind: valence offset +2.04 eV, conduction offset −1.90 eV, dipole +0.05 eV and work of separation 0.12 J/m², with a bare ionisation energy of 5.71 eV for AlSb and Sb–Br nearest across (its joined cell's furthest atom, of Al, moved 0.69 Å; less sure, for states deep in a bare slab's gap)"], "bonding": "shortest distance across 3.40 Å (Al–Br, the film's atom first); contacts within 1.17 times their covalent radii and 0.7 Å of both atoms' shortest: none", "structure": {"cell_A": [[4.047, 8.094, 0.0], [-8.094, 4.047, 0.0], [0.0, 0.0, 60.48]], "symbols": "Br Nd O O Nd Br Br Nd O O Nd Br Br Nd O O Nd Br Br Nd O O Nd Br Br Nd O O Nd Br Br Nd O O Nd Br Br Nd O O Nd Br Br Nd O O Nd Br Br Nd O O Nd Br Br Nd O O Nd Br Br Nd O O Nd Br Br Nd O O Nd Br Br Nd O O Nd Br Br Nd O O Nd Br Br Nd O O Nd Br Al Sb Sb Al Al Sb Sb Al Al Sb Sb Al Al Sb Sb Al Al Sb Sb Al Al Sb Sb Al Al Sb Sb Al Al Sb Sb Al Al Sb Sb Al Al Sb Sb Al Al Sb Sb Al Al Sb Sb Al Al Sb Sb Al Al Sb Sb Al Al Sb Sb Al Al Sb Sb Al", "substrate_atoms": 90, "positions_from_the_learned_potential_A": [[-2.02, 4.05, 7.69], [-4.05, 6.07, 9.32], [-4.04, 4.05, 10.55], [-2.02, 6.07, 10.55], [-2.02, 4.05, 11.79], [-4.05, 6.07, 13.33], [-2.02, 4.05, 15.44], [-4.05, 6.07, 16.95], [-4.05, 4.05, 18.13], [-2.02, 6.07, 18.13], [-2.02, 4.05, 19.31], [-4.05, 6.07, 20.83], [-2.02, 4.05, 22.94], [-4.05, 6.07, 24.47], [-4.04, 4.06, 25.73], [-2.02, 6.07, 25.74], [-2.0, 4.04, 26.96], [-4.05, 6.07, 28.68], [-2.02, 8.1, 7.69], [-4.05, 10.12, 9.32], [-4.04, 8.1, 10.55], [-2.02, 10.12, 10.55], [-2.02, 8.1, 11.79], [-4.05, 10.12, 13.33], [-2.02, 8.09, 15.44], [-4.05, 10.12, 16.95], [-4.05, 8.09, 18.13], [-2.02, 10.12, 18.13], [-2.02, 8.09, 19.31], [-4.05, 10.12, 20.83], [-2.02, 8.09, 22.94], [-4.06, 10.1, 24.45], [-4.05, 8.08, 25.73], [-2.02, 10.12, 25.68], [-2.0, 8.11, 26.92], [-4.04, 10.05, 28.5], [-6.07, 4.05, 7.69], [0.0, 2.02, 9.32], [-8.09, 4.05, 10.55], [-6.07, 6.07, 10.55], [-6.07, 4.05, 11.79], [0.0, 2.02, 13.33], [-6.07, 4.05, 15.44], [0.0, 2.02, 16.95], [0.0, 0.0, 18.13], [-6.07, 6.07, 18.13], [-6.07, 4.05, 19.31], [0.0, 2.02, 20.83], [-6.07, 4.05, 22.94], [0.01, 2.03, 24.46], [-4.05, 12.13, 25.69], [-6.07, 6.07, 25.74], [-6.09, 4.03, 26.92], [-0.02, 1.98, 28.58], [2.02, 4.05, 7.69], [0.0, 6.07, 9.32], [0.0, 4.05, 10.55], [2.03, 6.07, 10.55], [-6.07, 8.1, 11.79], [0.0, 6.07, 13.33], [-6.07, 8.09, 15.44], [0.0, 6.07, 16.95], [0.0, 4.05, 18.13], [2.02, 6.07, 18.13], [-6.07, 8.09, 19.31], [0.0, 6.07, 20.83], [-6.07, 8.09, 22.94], [-0.01, 6.07, 24.46], [0.0, 4.05, 25.72], [2.02, 6.06, 25.7], [2.01, 4.06, 26.96], [0.02, 6.12, 28.57], [2.02, 8.1, 7.69], [-4.05, 2.02, 9.32], [0.0, 8.1, 10.55], [-2.02, 2.02, 10.55], [2.02, 8.1, 11.79], [-4.05, 2.02, 13.33], [2.02, 8.09, 15.44], [-4.05, 2.02, 16.95], [0.0, 8.09, 18.13], [-2.02, 2.02, 18.13], [2.02, 8.09, 19.31], [-4.05, 2.02, 20.83], [2.02, 8.09, 22.94], [-4.03, 2.04, 24.45], [0.01, 8.1, 25.69], [-2.01, 2.03, 25.7], [2.03, 8.09, 26.93], [-4.05, 2.08, 28.49], [-2.0, 10.19, 52.19], [1.14, 6.34, 52.79], [-1.09, 1.89, 52.79], [-0.99, 7.15, 51.26], [-3.01, 3.1, 51.27], [-0.0, 9.19, 49.74], [-3.99, 11.18, 49.74], [-2.0, 10.18, 48.26], [2.05, 8.16, 48.26], [1.03, 6.13, 46.78], [-0.99, 2.09, 46.78], [-0.99, 7.15, 45.3], [-3.01, 3.1, 45.3], [0.02, 9.17, 43.82], [-4.02, 11.19, 43.82], [-2.0, 10.18, 42.34], [2.05, 8.16, 42.34], [1.03, 6.13, 40.86], [-0.99, 2.09, 40.86], [-0.99, 7.15, 39.38], [-3.01, 3.1, 39.38], [0.02, 9.17, 37.9], [-4.02, 11.19, 37.9], [-2.0, 10.18, 36.42], [2.05, 8.16, 36.42], [1.05, 6.13, 34.91], [-1.0, 2.09, 34.92], [-1.05, 7.09, 33.43], [-3.08, 3.13, 33.43], [-0.19, 9.22, 31.99], [-3.81, 11.14, 31.98], [2.05, 8.17, 32.66], [0.02, 4.12, 52.19], [-4.93, 4.32, 52.79], [-3.11, 7.96, 52.79], [-7.06, 5.13, 51.26], [-5.03, 9.17, 51.27], [-6.07, 7.16, 49.74], [-1.97, 5.11, 49.74], [0.02, 4.11, 48.26], [-4.02, 6.13, 48.26], [-5.04, 4.11, 46.78], [-3.01, 8.16, 46.78], [-7.06, 5.12, 45.3], [-5.04, 9.17, 45.3], [-6.05, 7.15, 43.82], [-2.0, 5.12, 43.82], [0.02, 4.11, 42.34], [-4.02, 6.13, 42.34], [-5.04, 4.11, 40.86], [-3.01, 8.16, 40.86], [-7.06, 5.12, 39.38], [-5.04, 9.17, 39.38], [-6.05, 7.15, 37.9], [-2.0, 5.12, 37.9], [0.02, 4.11, 36.42], [-4.02, 6.13, 36.42], [-5.04, 4.14, 34.99], [-3.01, 8.13, 34.99], [-6.99, 5.18, 33.42], [-4.97, 9.13, 33.42], [-6.26, 7.31, 31.83], [-1.79, 4.96, 31.84], [-4.03, 6.12, 31.35]], "relaxed_positions_A": [[-2.02, 4.05, 7.69], [-4.05, 6.07, 9.32], [-4.04, 4.05, 10.55], [-2.02, 6.07, 10.55], [-2.02, 4.05, 11.79], [-4.05, 6.07, 13.33], [-2.02, 4.05, 15.44], [-4.05, 6.07, 16.95], [-4.05, 4.05, 18.13], [-2.02, 6.07, 18.13], [-2.02, 4.05, 19.31], [-4.05, 6.07, 20.83], [-2.02, 4.05, 22.94], [-4.05, 6.07, 24.46], [-4.05, 4.06, 25.64], [-2.02, 6.07, 25.65], [-2.02, 4.04, 26.82], [-4.05, 6.07, 28.45], [-2.02, 8.1, 7.69], [-4.05, 10.12, 9.32], [-4.04, 8.1, 10.55], [-2.02, 10.12, 10.55], [-2.02, 8.1, 11.79], [-4.05, 10.12, 13.33], [-2.02, 8.09, 15.44], [-4.05, 10.12, 16.95], [-4.05, 8.09, 18.13], [-2.02, 10.12, 18.13], [-2.02, 8.09, 19.31], [-4.05, 10.12, 20.83], [-2.02, 8.09, 22.94], [-4.05, 10.11, 24.46], [-4.05, 8.09, 25.64], [-2.02, 10.12, 25.62], [-2.02, 8.1, 26.81], [-4.04, 10.06, 28.37], [-6.07, 4.05, 7.69], [0.0, 2.02, 9.32], [-8.09, 4.05, 10.55], [-6.07, 6.07, 10.55], [-6.07, 4.05, 11.79], [0.0, 2.02, 13.33], [-6.07, 4.05, 15.44], [0.0, 2.02, 16.95], [0.0, 0.0, 18.13], [-6.07, 6.07, 18.13], [-6.07, 4.05, 19.31], [0.0, 2.02, 20.83], [-6.07, 4.05, 22.94], [0.0, 2.02, 24.46], [-4.05, 12.14, 25.63], [-6.07, 6.07, 25.65], [-6.08, 4.04, 26.81], [-0.03, 1.99, 28.43], [2.02, 4.05, 7.69], [0.0, 6.07, 9.32], [0.0, 4.05, 10.55], [2.03, 6.07, 10.55], [-6.07, 8.1, 11.79], [0.0, 6.07, 13.33], [-6.07, 8.09, 15.44], [0.0, 6.07, 16.95], [0.0, 4.05, 18.13], [2.02, 6.07, 18.13], [-6.07, 8.09, 19.31], [0.0, 6.07, 20.83], [-6.07, 8.09, 22.94], [-0.0, 6.07, 24.46], [0.0, 4.05, 25.65], [2.02, 6.07, 25.63], [2.02, 4.05, 26.82], [0.03, 6.11, 28.43], [2.02, 8.1, 7.69], [-4.05, 2.02, 9.32], [0.0, 8.1, 10.55], [-2.02, 2.02, 10.55], [2.02, 8.1, 11.79], [-4.05, 2.02, 13.33], [2.02, 8.09, 15.44], [-4.05, 2.02, 16.95], [0.0, 8.09, 18.13], [-2.02, 2.02, 18.13], [2.02, 8.09, 19.31], [-4.05, 2.02, 20.83], [2.02, 8.09, 22.94], [-4.04, 2.03, 24.45], [0.0, 8.1, 25.63], [-2.02, 2.03, 25.63], [2.02, 8.09, 26.81], [-4.05, 2.08, 28.36], [-2.0, 10.19, 52.35], [1.14, 6.35, 52.96], [-1.09, 1.89, 52.96], [-0.99, 7.16, 51.43], [-3.01, 3.1, 51.43], [-0.0, 9.19, 49.9], [-3.99, 11.19, 49.9], [-2.0, 10.18, 48.43], [2.05, 8.16, 48.43], [1.04, 6.14, 46.95], [-0.99, 2.09, 46.95], [-0.99, 7.15, 45.47], [-3.01, 3.1, 45.47], [0.02, 9.17, 43.98], [-4.02, 11.2, 43.98], [-2.0, 10.18, 42.5], [2.05, 8.16, 42.5], [1.04, 6.14, 41.02], [-0.99, 2.09, 41.02], [-0.99, 7.15, 39.54], [-3.01, 3.1, 39.54], [0.02, 9.17, 38.06], [-4.02, 11.2, 38.06], [-2.0, 10.18, 36.58], [2.05, 8.16, 36.58], [1.05, 6.13, 35.09], [-1.0, 2.1, 35.09], [-1.0, 7.12, 33.59], [-3.05, 3.1, 33.58], [-0.24, 9.26, 32.02], [-3.76, 11.11, 32.0], [2.05, 8.16, 32.19], [0.02, 4.12, 52.35], [-4.93, 4.32, 52.96], [-3.11, 7.96, 52.96], [-7.06, 5.13, 51.43], [-5.03, 9.18, 51.43], [-6.07, 7.17, 49.9], [-1.97, 5.12, 49.9], [0.02, 4.11, 48.43], [-4.02, 6.14, 48.43], [-5.03, 4.11, 46.95], [-3.01, 8.16, 46.95], [-7.06, 5.13, 45.47], [-5.03, 9.17, 45.47], [-6.05, 7.15, 43.98], [-2.0, 5.13, 43.98], [0.02, 4.11, 42.5], [-4.02, 6.14, 42.5], [-5.03, 4.11, 41.02], [-3.01, 8.16, 41.02], [-7.06, 5.13, 39.54], [-5.03, 9.17, 39.54], [-6.05, 7.15, 38.06], [-2.0, 5.13, 38.06], [0.02, 4.11, 36.58], [-4.02, 6.14, 36.58], [-5.04, 4.13, 35.11], [-3.01, 8.15, 35.11], [-7.04, 5.16, 33.58], [-5.0, 9.17, 33.57], [-6.29, 7.31, 31.97], [-1.76, 4.97, 31.97], [-4.02, 6.13, 31.85]], "largest_force_eV_per_A": 0.035}, "notes_on_the_results": {"warnings": ["Alone, the slab of AlSb has states deep in its gap, as a face that isn't fully reconstructed does. Its bare levels, the dipole and the work may therefore be far from a real surface's, and so may the line-up where the crystals hardly bond.", "The joined cell has rearranged, moving an atom of Al in AlSb by 1.5 Å, and another search could end elsewhere.", "Alone, the slab of AlSb has rearranged, moving an atom of Al by 1.6 Å, much as in the joined cell. Its bare levels are that slab's, and the work is measured against it."]}, "run_times": ["structure search with the learned potential PET-MAD and D3 (154 atoms): 255 s on 16 vCPUs (Intel Xeon).", "r²SCAN+rVV10 potentials and edges of a bulk crystal in our DFT code, 2 runs (2 to 6 atoms): 8 to 9 s each on 16 vCPUs (AMD EPYC).", "HSE06 band edges of a bulk crystal in our DFT code (6 atoms): 27 s on 16 vCPUs (AMD EPYC).", "HSE06 band edges of a bulk crystal in our DFT code (2 atoms): 15 s on 16 vCPUs (AMD EPYC).", "r²SCAN+rVV10 relaxation of a slab in our DFT code, 5 runs (64 to 154 atoms): 52 to 505 s each on 16 vCPUs (AMD EPYC, Intel Xeon).", "r²SCAN+rVV10 single point of a slab in our DFT code, 5 runs (64 to 154 atoms): 61 to 998 s each on 16 vCPUs (AMD EPYC, Intel Xeon)."]}